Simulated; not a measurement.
{"formula": "Ti2RuGa3", "space_group": "P6_3/mmc", "property": "orbital make-up of the electronic states", "method": {"name": "r²SCAN, with Löwdin's projections of the states", "program": "our DFT code", "known_error": "In our tests on 61 crystals, our DFT code and VASP agreed within 0.05 eV on a centre and 1 point on a share nine times in ten, but another choice of orbitals often changes a share by 10 to 60% of itself, and typically moves a centre by 0.1 eV, or by 0.3 for an early metal's d and 0.7 for a metal's p."}, "notes": ["Our DFT code projects the states on free atoms' orbitals, made orthogonal by Löwdin's method, and our own script averages over energy, so counts and shares are approximate.", "A shell's centre is the mean energy of the middle 80% of its filled states, over all its element's atoms, and its marks are the means around their 10% and 90% points. Its count includes its share of the bonds, so a formally empty shell has one too.", "Energies are from the Fermi level, and states are counted down to −12 eV, or −17 for Ti 3d, Ga 4s and Ga 4p. A shell may have gaps between its marks, so its centre is a mean and needn't be a level. Weight in a distant band can pull a mark far out, and the centre too.", "Densities of states are of both spins, and are converged to about 5%, except beside narrow peaks and in dips. Those at the Fermi level are averaged over about 0.1 eV, so beside a steep edge they take in its tail.", "The rest of the states lies in shells that aren't named, such as most elements' outer s, or in no orbital, as between the atoms. Most metals' empty p shells aren't projected on, so their neighbours' counts and shares take in part of that weight."], "caution": "The crystal's structure or ground state is in some doubt; see the notes after the results.", "structure": {"cell": {"a": 5.062, "c": 8.163}, "sites": [["Ti", "4f", "1/3", "2/3", 0.0533], ["Ru", "2a", 0, 0, 0], ["Ga", "6h", 0.8302, 0.6604, 0.25]], "relaxed_in": "r²SCAN", "starting_structure": "a guess, made by putting other elements into a known structure and scaling its cell"}, "values": {"filled_shells": {"Ti 3d": {"electrons_per_atom": 2.8, "centre_eV": -1.58, "lower_mark_eV": -4.3, "upper_mark_eV": -0.3}, "Ru 4d": {"electrons_per_atom": 7.4, "centre_eV": -2.68, "lower_mark_eV": -4.8, "upper_mark_eV": -1.2}, "Ga 4s": {"electrons_per_atom": 1.0, "centre_eV": -7.58, "lower_mark_eV": -10.7, "upper_mark_eV": -3.0}, "Ga 4p": {"electrons_per_atom": 2.4, "centre_eV": -3.99, "lower_mark_eV": -8.7, "upper_mark_eV": -1.1}}, "states_at_the_fermi_level_per_eV_per_atom": 0.49, "mean_states_per_eV_per_atom_in_ranges_from_the_fermi_level": {"−1.5 to 0 eV": 0.67, "−0.3 to 0 eV": 0.52, "0 to 0.3 eV": 0.76, "0 to 1.5 eV": 0.76}, "shares_at_the_fermi_level_percent": {"Ti 3d": 69, "Ru 4d": 17, "Ga 4p": 8, "Ga 4s": 1, "the rest": 5}, "states_at_the_fermi_level_per_eV_per_atom_of_its_element": {"Ti 3d": 1.0, "Ru 4d": 0.51, "Ga 4s": 0.006, "Ga 4p": 0.081}}, "ground_state": {"method": "r²SCAN", "program": "our DFT code", "energy_above_hull_meV_per_atom": 74, "magnetic_order": "antiferromagnetic", "kind_of_order_is_decided_in_this_method": false}, "notes_on_the_results": {"notes": ["Within 1.5 eV of the Fermi level the density of states, per eV and atom and averaged over about 0.1 eV, is highest (1.02) at +0.40 eV. Within 1.5 eV of the Fermi level it is lowest (0.40) at −0.35 eV.", "The remaining notes are on the crystal's structure and ground state.", "The magnetic order is undecided, since the lowest states are too close to rank with confidence. DFT often gives a metal weak moments that the real one lacks, so this one's may not be real.", "In its magnetic order, a distortion strains the crystal by up to 0.3%, which is averaged out in the structure that is given."]}, "run_times": {"this_property": ["Our DFT code, r²SCAN single point with density of states (24 atoms, 140 k-points, 832-point k-mesh for the density of states, spin-polarised): 2.1 min on 16 vCPUs (AMD EPYC)."]}}